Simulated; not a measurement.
{"formula": "Rb3Nb3O6(BO3)2", "space_group": "P31m", "property": "band gap", "method": {"name": "HSE06, without phonons or spin–orbit coupling, but for the values that name the coupling", "program": "dft"}, "values": {"band_gap_eV": 4.06, "gap_type": "indirect", "valence_top_at": "L", "conduction_bottom_at": "Γ", "least_direct_gap_eV": 4.11, "least_direct_gap_at": "Γ", "band_gap_with_spin_orbit_eV": 4.05}, "structure": {"cell": {"a": 8.85, "c": 4.02}, "sites": [["Rb", "3c", 0.404, 0, 0], ["Nb", "3c", 0.7549, 0, 0.4731], ["B", "2b", "1/3", "2/3", 0.5148], ["O", "3c", 0.1752, 0, 0.5109], ["O", "3c", 0.7404, 0, 0.0186], ["O", "6d", 0.1916, 0.6907, 0.5153]], "relaxed_in": "r²SCAN", "starting_structure": "a guess, made by putting other elements into another crystal's structure, and relaxing or resizing it with learned potentials"}, "ground_state": {"method": "r²SCAN", "program": "dft", "energy_above_hull_meV_per_atom": 0, "band_gap_eV": 3.06, "magnetic_order": "none"}, "notes_on_the_results": {"notes": ["The gap with spin–orbit coupling is HSE06's, less the 0.01 eV that the coupling takes from the gap in r²SCAN on this structure."], "on_the_method": {"known_error": "In our tests on 35 oxides of early transition metals to which it gave over 4 eV, HSE06's gap was always wider than the measured one, mostly an edge of absorption, by 1.0 eV on average."}}, "run_times": {"this_property": ["HSE06 single point with band energies (20 atoms, 24 k-points, bands at 1 k-point): 34 s on 16 vCPUs (Intel Xeon).", "r²SCAN+SOC single point with band energies (20 atoms, 54 k-points, with a search for the band edges over many further k-points): 59 s on 16 vCPUs (Intel Xeon).", "Together these used 25 vCPU-minutes.", "Of these, the runs added for a study of the band edges with spin–orbit coupling (methods run: r²SCAN+SOC) used 16 vCPU-minutes.", "A calculation may also rest on runs that weren't added for it."]}}